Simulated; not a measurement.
{"subject": "Segregation of Ru to the Σ5 (210)[001] symmetric tilt boundary of W (bcc)", "series": ["Guests at the Σ5 (210)[001] symmetric tilt boundary of W (bcc), in which the guest changes", "Ru at the grain boundaries of W (bcc), in which the boundary changes", "Ru at the Σ5 (210)[001] symmetric tilt boundary of bcc metals, in which the host changes"], "method": "Plane-wave PAW r²SCAN, at a cutoff of 450 eV, with no spin–orbit coupling, zero-point energy or entropy. The periodic cell has 146 sites and one guest for every 0.90 nm² of the boundary, 7.1 Å from its images. Its size is fixed, and its second boundary, whose atoms are held, is 13.2 Å away. The learned potential PET-MAD proposed forms at the boundary from 38 starts. r²SCAN relaxed 8 of those forms, mostly the likeliest to be lowest. The perfect crystal, in a cell of 128 sites, was searched likewise. The starts had the guest both on sites and in holes, and an atom that it replaces goes to the perfect crystal. A guest beside a vacancy wasn't tried, and a large one may lie lower there. Relaxations ran to 0.015 eV/Å, looser than the program's default, on 4 k-points with a Gaussian smearing of 0.25 eV. Each energy is a single point on 24 k-points, at a smearing of 0.15 eV, with a search for lower electronic states, extrapolated to no smearing. In those the program solves a few k-points and interpolates to the rest, which isn't its default, and the search's trials take a coarser mesh. The other cells' meshes are about as dense. The other methods are such single points on r²SCAN's lowest structures, scaled to their own volume of W: PBEsol (360 eV, lengths × 0.9952) and RPBE (360 eV, lengths × 1.0091). Neighbours are an element's atoms up to 1.25 times as far as its nearest. A segregation energy is a form's energy less that of the guest's lowest form in the perfect crystal, so a negative one means that the boundary binds it. Whether the guest would dissolve or precipitate isn't tested.", "known_errors": "In our tests on 14 cases in metals, twice the area moved the lowest segregation energy by 0.04 eV on average (6% of the mean size, and at most 0.20 eV), and the change in the work of separation by 0.05 eV on average (5% of the mean size, and at most 0.39 eV). Harder searches on other potentials found a form over 0.05 eV lower, in the bulk or at the boundary, in none of 40 random cases, and on the faces in 1 of 40.", "lab_check": "This sort missed its lab check, of segregation energies in metals. Differences between guests' enthalpies in one metal were off by 0.43 eV, or 139% of their measured size. The median of three of our higher-energy boundaries stood for a polycrystal. Ours is the lowest site's energy at 0 K, while a measurement is made hot, and averages over many sites.", "clean_boundary": {"method": "r²SCAN", "crystal": "bcc", "sigma": 5, "disorientation_deg": 36.87, "energy_J_m2": 2.856, "excess_volume_A": 0.3, "work_of_separation_J_m2": 5.21, "roomiest_hole_radius_A": 2.09, "roomiest_hole_radius_in_the_bulk_A": 1.77, "repeat_in_coincidence_cells": 4, "found_by": "A search of 7,752 trials on interatomic potentials, ranked by the learned PET-MAD, varied the grains' slide, the boundary's number of atoms and its repeat, at the crystal's composition. r²SCAN relaxed the lowest candidates, and this is the lowest of those that ended soundly, or the simplest that ties with it. Another form lies within 3% of its energy."}, "in_the_perfect_crystal": [{"form": "in place of W", "r²SCAN": {"site_without_the_guest": {"neighbours": "14 W at a mean 2.92 Å", "Voronoi_volume_A3": 15.9}, "guest_to_neighbours_A": {"W": [2.75, 2.75, 2.75, 2.75, 2.75, 2.75, 2.75, 2.76, 3.14, 3.14, 3.14, 3.14, 3.15, 3.15]}, "guest_Voronoi_volume_A3": 16.0, "largest_move_of_the_host_A": 0.02, "guest_Bader_charge_e": -0.75}}], "at_the_boundary": [{"form": "in place of W, 0.3 Å from the plane", "such_places_per_nm2": 2.23, "r²SCAN": {"site_without_the_guest": {"neighbours": "9 W at a mean 2.74 Å", "Voronoi_volume_A3": 16.1}, "guest_off_that_site_A": 0.36, "guest_to_neighbours_A": {"W": [2.51, 2.54, 2.56, 2.64, 2.68, 2.71, 2.77, 2.8, 2.93, 3.03]}, "guest_Voronoi_volume_A3": 15.3, "largest_move_of_the_host_A": 0.17, "guest_Bader_charge_e": -0.88, "segregation_energy_eV": -1.47}}, {"form": "in place of W, 0.5 Å from the plane", "such_places_per_nm2": 2.23, "r²SCAN": {"site_without_the_guest": {"neighbours": "9 W at a mean 2.77 Å", "Voronoi_volume_A3": 16.8}, "guest_off_that_site_A": 0.64, "guest_to_neighbours_A": {"W": [2.52, 2.53, 2.59, 2.62, 2.68, 2.72, 2.76, 2.8, 2.93, 3.03]}, "guest_Voronoi_volume_A3": 15.3, "largest_move_of_the_host_A": 0.61, "guest_Bader_charge_e": -0.88, "segregation_energy_eV": -1.43}}, {"form": "in place of W, on the plane", "such_places_per_nm2": 1.11, "r²SCAN": {"site_without_the_guest": {"neighbours": "8 W at a mean 2.71 Å", "Voronoi_volume_A3": 16.7}, "guest_to_neighbours_A": {"W": [2.48, 2.48, 2.59, 2.59, 2.74, 2.74, 2.95, 2.95]}, "guest_Voronoi_volume_A3": 16.3, "largest_move_of_the_host_A": 0.08, "guest_Bader_charge_e": -0.76, "segregation_energy_eV": -1.31}}, {"form": "in place of W, 1.0 Å from the plane", "such_places_per_nm2": 2.23, "r²SCAN": {"site_without_the_guest": {"neighbours": "11 W at a mean 2.86 Å", "Voronoi_volume_A3": 16.5}, "guest_to_neighbours_A": {"W": [2.63, 2.63, 2.63, 2.65, 2.7, 2.73, 2.79, 2.97, 3.02, 3.19, 3.19]}, "guest_Voronoi_volume_A3": 16.1, "largest_move_of_the_host_A": 0.15, "guest_Bader_charge_e": -0.81, "segregation_energy_eV": -1.29}}, {"form": "in place of W, 1.1 Å from the plane", "such_places_per_nm2": 2.23, "r²SCAN": {"site_without_the_guest": {"neighbours": "11 W at a mean 2.86 Å", "Voronoi_volume_A3": 16.4}, "guest_to_neighbours_A": {"W": [2.63, 2.64, 2.64, 2.64, 2.7, 2.73, 2.79, 2.98, 3.02, 3.18, 3.2]}, "guest_Voronoi_volume_A3": 16.1, "largest_move_of_the_host_A": 0.45, "guest_Bader_charge_e": -0.81, "segregation_energy_eV": -1.26}}, {"form": "in place of W, 2.5 Å from the plane (the tightest site)", "such_places_per_nm2": 2.23, "r²SCAN": {"site_without_the_guest": {"neighbours": "13 W at a mean 2.87 Å", "Voronoi_volume_A3": 15.5}, "guest_to_neighbours_A": {"W": [2.6, 2.61, 2.67, 2.7, 2.7, 2.7, 2.91, 2.92, 3.01, 3.03, 3.11, 3.11, 3.14]}, "guest_Voronoi_volume_A3": 15.5, "largest_move_of_the_host_A": 0.19, "guest_Bader_charge_e": -0.8, "segregation_energy_eV": -1.05}}, {"form": "in place of W, 1.4 Å from the plane (the roomiest site)", "such_places_per_nm2": 2.23, "r²SCAN": {"site_without_the_guest": {"neighbours": "15 W at a mean 3.09 Å", "Voronoi_volume_A3": 18.7}, "guest_off_that_site_A": 0.38, "guest_to_neighbours_A": {"W": [2.76, 2.77, 2.87, 2.9, 2.93, 3.02, 3.04, 3.05, 3.08, 3.16, 3.17, 3.18, 3.22]}, "guest_Voronoi_volume_A3": 18.5, "largest_move_of_the_host_A": 0.06, "guest_Bader_charge_e": -0.56, "segregation_energy_eV": -0.63}}], "lowest_form": {"segregation_energy_eV": {"r²SCAN": -1.47, "PBEsol": -1.4, "RPBE": -1.38}, "agreement": "The methods agree on the sign. In r²SCAN, PBEsol and RPBE the boundary binds the guest. They span 0.09 eV, or 6% of the largest."}, "cohesion": {"method": "The cell is parted at the weakest cut that was found for the clean boundary (others may be as weak) by 13 Å of vacuum, with a dipole correction, and relaxed. The change in the work of separation is the guest's energy on the faces less that in its lowest form at the boundary (Rice and Wang's measure), so a positive one strengthens it and a negative one embrittles it. This is ideal brittle parting, with no plasticity, and it matters only as far as the guest gathers there. r²SCAN relaxed 6 of the potential's forms on the faces.", "lab_check": "This sort passed its lab check, of the sign of a guest's effect on cohesion in metals. Most of those measurements are loose, and the size of the change is unchecked.", "with_the_guest_in_its_lowest_form_on_or_just_under_either_face": {"form": "added, 0.5 Å beyond the outermost plane of a face", "r²SCAN": {"guest_to_neighbours_A": {"W": [2.5, 2.54, 2.64, 2.65, 2.86]}, "largest_move_of_the_host_A": 0.12, "guest_Bader_charge_e": -0.81, "change_in_work_function_eV": 0.01, "segregation_energy_eV": -1.83}, "change_in_work_of_separation_eV_per_guest": {"r²SCAN": -0.36, "PBEsol": -0.23, "RPBE": -0.38}, "at_this_coverage": {"r²SCAN": {"J_m2": -0.06, "percent_of_the_clean_work": -1.2}}, "agreement": "The methods agree on the sign. In r²SCAN, PBEsol and RPBE it lowers the work of separation of the boundary. They span 0.15 eV, or 39% of the largest."}, "with_the_guest_left_where_that_cut_finds_it": {"form": "in place of W, in the outermost plane of a face", "r²SCAN": {"site_without_the_guest": {"neighbours": "7 W at a mean 2.81 Å"}, "guest_to_neighbours_A": {"W": [2.54, 2.56, 2.56, 2.61, 2.87, 3.16]}, "largest_move_of_the_host_A": 0.04, "guest_Bader_charge_e": -0.76, "change_in_work_function_eV": 0.04, "segregation_energy_eV": -1.78}, "change_in_work_of_separation_eV_per_guest": {"r²SCAN": -0.31, "PBEsol": -0.23, "RPBE": -0.32}, "at_this_coverage": {"r²SCAN": {"J_m2": -0.06, "percent_of_the_clean_work": -1.1}}, "agreement": "The methods agree on the sign. In r²SCAN, PBEsol and RPBE it lowers the work of this parting, which isn't the easiest. They span 0.09 eV, or 28% of the largest."}}, "structure": {"about": "The lowest form at the boundary, relaxed in r²SCAN, in Å, from the guest outwards. The boundary is normal to z.", "cell": [[12.676, 0.0, 0.0], [0.0, 7.086, 0.0], [0.0, 0.0, 26.468]], "atoms": "Ru 0.00 0.00 0.00; W 2.41 0.40 0.55; W -2.48 0.33 0.45; W -1.50 0.64 -1.98; W 1.66 0.63 -1.95; W 0.06 -2.15 1.59; W -1.49 -2.20 -0.54; W 1.65 -2.16 -0.53; W 0.04 0.64 2.73; W 0.09 2.75 -1.02; W 0.08 -1.52 -2.63; W -1.53 2.73 1.98; W 1.63 2.75 2.02; W -3.15 -2.10 1.57; W 3.26 -2.09 1.57; W -1.54 -1.47 3.60; W 0.09 1.33 -4.00; W 1.64 -1.46 3.61; W -3.12 2.71 -0.97; W -3.06 -1.51 -2.60; W 3.29 2.69 -0.92; W -3.17 0.66 2.93; W 3.24 -1.52 -2.58; W 3.24 0.68 2.99; W -1.49 3.43 -3.25; W -4.60 0.61 -1.85; W 1.67 3.43 -3.23; W -1.49 -0.80 -4.73; W 4.98 0.34 0.81; W 1.67 -0.80 -4.71; W -5.07 0.34 0.69; W -4.66 -2.10 -0.53; W 4.81 0.60 -1.79; W -3.09 1.34 -3.99; W 4.82 -2.08 -0.52; W 3.27 1.34 -3.96; W -1.52 1.36 4.96; W 1.62 1.37 4.98; W 0.05 3.45 4.23; W 0.05 -0.76 5.68; W -4.70 2.77 2.04; W 4.81 2.80 2.07; W 0.09 -2.93 -5.39; W -4.72 -1.47 3.64; W 4.82 -1.46 3.66; W -3.12 3.47 4.26; W 3.22 3.48 4.28; W -3.12 -0.77 5.73; W -4.67 3.43 -3.21; W -1.49 2.04 -6.13; W 3.22 -0.76 5.75; W 1.67 2.04 -6.10; W -4.66 -0.80 -4.68; W 4.84 3.42 -3.18; W 4.85 -0.80 -4.66; W -6.28 -2.12 1.58; W 0.09 -0.08 -6.84; W -3.08 -2.93 -5.38; W -6.27 2.65 -0.90; W -6.24 -1.51 -2.58; W 3.26 -2.93 -5.36; W -6.29 0.69 3.04; W -4.70 1.37 5.04; W 4.80 1.38 5.05; W -1.54 -2.90 6.39; W 1.63 -2.90 6.40; W 0.05 2.06 7.09; W -3.08 -0.08 -6.83; W -6.25 1.33 -3.93; W 3.26 -0.08 -6.81; W -4.66 2.04 -6.07; W -1.53 -0.05 7.83; W -1.49 -2.20 -7.52; W 1.68 -2.21 -7.50; W 1.63 -0.05 7.84; W 4.85 2.04 -6.05; W -3.12 2.07 7.12; W 3.22 2.07 7.14; W -6.29 3.48 4.31; W -4.71 -2.90 6.42; W 4.80 -2.90 6.43; W -6.29 -0.77 5.78; W 0.09 2.75 -8.25; W -6.25 -2.93 -5.35; W 0.05 -2.18 8.49; W -4.66 -2.21 -7.47; W 1.68 0.65 -8.97; W -1.49 0.66 -9.00; W 4.85 -2.20 -7.45; W -4.70 -0.05 7.87; W -3.07 2.74 -8.23; W 4.80 -0.05 7.88; W -6.25 -0.08 -6.79; W 3.26 2.74 -8.20; W -3.12 -2.18 8.51; W 3.21 -2.18 8.54; W 0.10 -1.49 -9.62; W -1.54 2.76 9.22; W -6.29 2.07 7.17; W 1.64 2.76 9.24; W 0.05 0.65 9.96; W -4.66 0.64 -8.94; W 4.85 0.64 -8.92; W -3.09 -1.49 -9.61; W 3.28 -1.49 -9.59; W -3.12 0.66 9.99; W 3.22 0.67 10.01; W -6.25 2.74 -8.18; W -4.72 2.76 9.27; W 4.80 2.77 9.29; W -1.52 -1.50 10.61; W 1.61 -1.48 10.63; W -6.29 -2.18 8.57; W 1.73 3.46 -10.32; W -1.50 3.49 -10.41; W 0.07 1.44 -11.28; W -6.26 -1.51 -9.57; W -4.69 -1.48 10.65; W 3.24 1.36 -11.20; W -3.04 1.40 -11.25; W 0.05 3.44 11.23; W -4.67 3.45 -10.23; W 4.79 -1.48 10.66; W 4.85 3.43 -10.19; W -1.52 -0.90 -11.68; W 1.69 -0.85 -11.66; W -6.29 0.68 10.05; W -3.11 3.46 11.27; W 3.16 3.47 11.36; W -1.56 1.33 12.19; W 1.66 1.36 12.24; W -4.69 -0.86 -11.66; W 4.85 -0.82 -11.65; W 0.05 -0.82 12.69; W -6.23 1.33 -11.15; W -3.09 -0.86 12.70; W 3.20 -0.85 12.70; W -4.74 1.40 12.29; W 4.82 1.44 12.33; W 1.19 -3.28 -12.86; W -1.39 -3.28 -13.03; W 3.71 -3.28 -12.57; W -6.29 3.50 11.46; W -3.89 -3.39 -12.71; W -6.27 -0.90 12.72; W 6.29 -3.28 -12.39"}, "run_times": ["relaxations with the learned potential PET-MAD, which propose the guest's sites, 3 runs (128 to 146 atoms): 57 to 175 s each on 16 vCPUs (AMD EPYC).", "r²SCAN relaxation, 15 runs (128 to 146 atoms): 291 to 1,161 s each on 8 vCPUs (AMD EPYC, AMD EPYC 9755, Intel Xeon).", "r²SCAN single point, with a search for lower electronic states, in the DFT code, 10 runs (128 to 146 atoms): 727 to 2,229 s each on 16 vCPUs (AMD EPYC, Intel Xeon).", "PBEsol stresses of the perfect crystal, for its lattice, in the DFT code (1 atoms): 4 s on 16 vCPUs (AMD EPYC).", "PBEsol single point, with a search for lower electronic states, in the DFT code, 4 runs (128 to 146 atoms): 153 to 502 s each on 16 vCPUs (AMD EPYC, Intel Xeon, Intel Xeon 6975P-C).", "RPBE stresses of the perfect crystal, for its lattice, in the DFT code (1 atoms): 5 s on 16 vCPUs (AMD EPYC).", "RPBE single point, with a search for lower electronic states, in the DFT code, 4 runs (128 to 146 atoms): 200 to 326 s each on 16 vCPUs (AMD EPYC, Intel Xeon).", "r²SCAN relaxation, 2 runs (146 atoms): 16 to 17 s each on one H100.", "r²SCAN relaxation, 9 runs (146 to 147 atoms): 219 to 457 s each on 16 vCPUs (AMD EPYC, Intel Xeon, Intel Xeon 6975P-C).", "r²SCAN single point, with a search for lower electronic states, in the DFT code, 3 runs (146 to 147 atoms): 74 to 89 s each on one H100.", "PBEsol single point, with a search for lower electronic states, in the DFT code, 3 runs (146 to 147 atoms): 28 to 35 s each on one H100.", "RPBE single point, with a search for lower electronic states, in the DFT code, 3 runs (146 to 147 atoms): 28 to 32 s each on one H100."]}